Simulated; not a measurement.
{"film": "amorphous In–Ga oxide (In:Ga = 1:2)", "defect": "an oxygen vacancy", "series": "Oxygen vacancies in amorphous In–Ga oxide (In:Ga = 1:2), from site to site", "method": "Plane-wave PAW DFT in our DFT code, at the one k-point (¼, ¼, ¼) and at the film's own fixed lattice. r²SCAN found the structures, with the middle of a smooth cutoff at 330 eV in the searches and then at 540 eV. HSE06, DD-PBE0 and HISS are single points at those structures, at 510 eV. DD-PBE0 has 1/ε∞ = 0.284 of exact exchange, by the film's calculated ε∞, and HISS is a double range-separated hybrid. An even number of electrons was relaxed without spin, and then tested for a lower magnetic state in r²SCAN, but in the hybrids only at saddles with a narrow gap. \"HSE06, relaxed\" is no single point, but has each structure converged again in HSE06. At each charge DFT relaxed starting structures about the site, and for a full shell that stayed there a learned potential proposed more. The lowest form at the site was taken, which needn't be the lowest in the cell. Where hops were searched, it then settled, step by step, into any lower minimum that it reaches with its electrons kept, either over less than 0.2 eV or, if that minimum is no hop away, by a way no higher than its lowest hop. Values are for the settled form unless they say otherwise. A vacancy lies at that O site of the perfect film which is left over when all O are matched to those by the least movement, so it can move while trapped electrons stay on some of the same metals. An ionised one often settles at another site, and its main level then includes that move. Annealing, which wasn't done, would let an ionised one find lower sites and the glass close up further about it, and so raise its levels. A hop moves an O or H by over 1.5 Å to another site, or changes what an H is bonded to. It keeps any trapped electrons at every minimum and saddle on its way, and in r²SCAN has a barrier back of at least 0.15 eV. Its barrier is r²SCAN's highest saddle over the start, with no zero-point energy or correction for images. Where it has several, those within 0.1 eV of that one were tested too, and some lower ones, as where its prefactor is large. Its rate adds the waiting time over any of them that lengthens the wait by a quarter or more in some method. An untested one may still be the slowest. A rate is along that one way, and counts no time in any minimum but the start. A hop's end may fall further. A single hop may be undone, so these aren't the activation energies of diffusion. Climbing-image nudged elastic bands (NEBs) ran towards the likeliest neighbouring minima. A saddle was sought at each hump, and any that converged was relaxed down both sides, until saddles, or NEBs with no hump, joined the two ends, or a few rounds had run. The lowest hops found are given, with each sort of end in turn. Rates are from harmonic transition-state theory with quantum modes and no thermal expansion, times Skodje and Truhlar's tunnelling factor for a parabolic barrier. A prefactor is one saddle's rate divided by exp(−barrier/kT), so it includes the zero-point energy, which the barrier leaves out. Every method's rate has r²SCAN's prefactor, in which any other mode within 15 cm⁻¹ of zero counts as 15. The modes are the whole cell's, at the lower cutoff. Structures and charges are r²SCAN's. In, Ga and Zn count as bonded to O within 2.65, 2.35 and 2.5 Å, and to H within 2.45, 2.2 and 2.25. A bond to O is broken or made if it passes that by 0.15 Å on both sides. Coordinates are in Å from the O, the vacant site, the H or the middle of two H.", "film's_making": "The film is modelled by 8 cubic, periodic and stoichiometric cells of 180 atoms, with no surface and no hydrogen of their own. A learned potential cooled each from a melt, at 10 K/ps from 1,900 to 700 K, at no pressure. r²SCAN relaxed the cells to zero pressure, though a cube keeps a shear stress of about 1 GPa, and aged them: it put a vacancy (neutral, and +2) or a proton at each O, or a hydride beside each metal atom, relaxed, undid that and relaxed again, and kept any form that was over 0.04 eV lower with no O–O or metal–metal bond. A wider search can still find lower ones. A sputtered or ALD film isn't made so, and its structure may differ.", "known_errors": "At 34 sites r²SCAN's search was repeated with twice the effort and another seed. Of their 50 lowest barriers, 37 stayed within 0.05 eV. The rest moved by a median of 24%, and three several-fold, mostly as the defect began in another form. At the full cutoff and with opposite finite differences, 12 hops' r²SCAN prefactors moved by 0.08 of a decade (root mean square; 20%), but the harmonic approximation itself wasn't tested. Converged again in cells eight times as large, in r²SCAN at the lower cutoff, 61 barriers moved by 0.10 eV (root mean square; 12% of their mean), and most where the defect rearranges the film widely. Nine more had saddles whose filled level lay over r²SCAN's conduction edge or within 0.3 eV of it, and at least four of those ionised. Even with their electrons kept at the defect, the nine fell by 25% on average (17% in HSE06 at those structures), and two by over 75%. At the same structures, 31 r²SCAN barriers differed in VASP by 0.05 eV (root mean square; 6%). Against the RPA at the same structures, 36 barriers of defects with H were on average 12% lower in r²SCAN, and 7 to 8% in HSE06 and DD-PBE0, while HISS's scattered by 12%. For 24 of bare vacancies, the root mean square difference was 5% in HSE06 and DD-PBE0, 10% in r²SCAN and 14% in HISS. ", "lab_check": "We found no measured barrier or rate that is known to be this defect's, so these values are unchecked. Models of films' anneals and transistors' drift that were built on like calculations have missed their tests against measurements.", "cell": {"atoms": "In24 Ga48 O108", "side_Å": 13.02, "film's_density_g/cm³": 5.82}, "site": "cell 1, site 135 (InGa3), an O that was chosen at random, apart from its cell's others", "charges": [{"charge": "+2", "start": {"vacant_O_site_in_the_perfect_film,_which_isn't_the_chosen_one": {"its_metals_(and_how_many_O_each_has)": "Ga at 1.84 Å (4 O), Ga at 1.91 Å (5 O), In at 2.10 Å (6 O)", "Bader_charge_e": -1.3, "electron's_potential_energy_over_the_mean_at_O_eV": -0.44}}, "search": "20 relaxations at neighbouring places, 76 NEBs and 94 saddles", "hops": [{"hop": "the vacancy moves", "saddles_on_the_way": 2, "film's_change": {"furthest_move": "O by 1.64 Å", "move_over_0.5_Å": "3 O and 1 Ga", "bonds_broken": "2 Ga–O", "bonds_made": "4 Ga–O"}, "saddle": {"its_unstable_mode_moves_most": "O", "moving_O's_metals": "Ga at 1.75 Å (4 O), In at 2.01 Å (6 O)", "atoms_within_3.5_Å_of_the_moving_O_xyz": "O 0.00 0.00 0.00; Ga -1.71 0.37 -0.06; In 1.46 -1.26 -0.56; O 0.33 -2.18 1.34; Ga -0.68 -1.04 2.36; O -1.54 2.18 -0.20; O -2.19 -0.21 1.72; O 1.85 0.05 -2.25; O 2.82 -0.62 0.90; Ga -0.08 2.95 0.69; O 1.69 2.61 0.70; O -3.13 -0.17 -1.11; Ga 0.45 -0.14 -3.40; O 0.30 -3.20 -1.28", "imaginary_wavenumber_cm⁻¹": 115}, "end": {"metals_about_the_emptied_site": "In2Ga2"}, "end_over_the_start_eV": {"r²SCAN": -0.55, "HSE06": -0.53, "DD-PBE0": -0.52, "HISS": -0.46}, "barrier_eV": {"r²SCAN": 0.61, "HSE06": 0.6, "DD-PBE0": 0.61, "HISS": 0.63, "HSE06, relaxed": 0.6}, "barrier's_range_across_methods": {"eV": 0.03, "percent_of_their_mean": 5}, "zero-point_change_eV": -0.02, "rates": {"100 °C": {"prefactor_THz": 41.0, "log10_of_the_rate_per_second": {"r²SCAN": 5.4, "HSE06": 5.5, "DD-PBE0": 5.4, "HISS": 5.1, "HSE06, relaxed": 5.6}, "range_in_decades": 0.4}, "250 °C": {"prefactor_THz": 41.0, "log10_of_the_rate_per_second": {"r²SCAN": 7.7, "HSE06": 7.8, "DD-PBE0": 7.8, "HISS": 7.6, "HSE06, relaxed": 7.9}, "range_in_decades": 0.3}, "400 °C": {"prefactor_THz": 41.0, "log10_of_the_rate_per_second": {"r²SCAN": 9.0, "HSE06": 9.1, "DD-PBE0": 9.1, "HISS": 8.9, "HSE06, relaxed": 9.1}, "range_in_decades": 0.2}}, "notes": ["At the end, relaxing in HSE06 led to another structure, with a move of 0.5 Å, so that has no value."]}, {"hop": "the vacancy moves", "saddles_on_the_way": 1, "film's_change": {"furthest_move": "O by 1.97 Å", "move_over_0.5_Å": "3 O", "bonds_broken": "1 In–O", "bonds_made": "1 Ga–O"}, "saddle": {"its_unstable_mode_moves_most": "O", "moving_O's_metals": "Ga at 1.74 Å (4 O), In at 2.01 Å (6 O)", "atoms_within_3.5_Å_of_the_moving_O_xyz": "O 0.00 0.00 0.00; Ga -0.41 -0.23 -1.68; In 0.70 -1.31 1.35; O -0.51 0.26 2.48; Ga -2.19 0.33 1.65; O -0.22 1.30 -2.66; O -1.84 -1.42 -1.87; O 0.99 -1.16 -2.69; O 2.03 -2.49 -0.09; O -2.05 2.09 1.34; O -0.41 -3.29 0.50", "imaginary_wavenumber_cm⁻¹": 150}, "end": {"metals_about_the_emptied_site": "In3Ga"}, "end_over_the_start_eV": {"r²SCAN": 0.34, "HSE06": 0.37, "DD-PBE0": 0.39, "HISS": 0.47, "HSE06, relaxed": 0.37}, "barrier_eV": {"r²SCAN": 0.82, "HSE06": 0.84, "DD-PBE0": 0.85, "HISS": 0.9, "HSE06, relaxed": 0.84}, "barrier's_range_across_methods": {"eV": 0.08, "percent_of_their_mean": 9}, "zero-point_change_eV": -0.02, "rates": {"100 °C": {"prefactor_THz": 19.0, "log10_of_the_rate_per_second": {"r²SCAN": 2.2, "HSE06": 2.0, "DD-PBE0": 1.8, "HISS": 1.1, "HSE06, relaxed": 2.0}, "range_in_decades": 1.0}, "250 °C": {"prefactor_THz": 18.0, "log10_of_the_rate_per_second": {"r²SCAN": 5.3, "HSE06": 5.2, "DD-PBE0": 5.1, "HISS": 4.6, "HSE06, relaxed": 5.2}, "range_in_decades": 0.7}, "400 °C": {"prefactor_THz": 18.0, "log10_of_the_rate_per_second": {"r²SCAN": 7.1, "HSE06": 7.0, "DD-PBE0": 6.9, "HISS": 6.5, "HSE06, relaxed": 7.0}, "range_in_decades": 0.6}}}, {"hop": "the vacancy moves", "saddles_on_the_way": 5, "at_the_highest": "a rearrangement on the way", "film's_change": {"furthest_move": "O by 2.05 Å", "move_over_0.5_Å": "9 O, 1 In and 1 Ga", "bonds_broken": "2 In–O and 4 Ga–O", "bonds_made": "3 In–O and 4 Ga–O"}, "saddle": {"its_unstable_mode_moves_most": "In", "moving_O's_metals": "Ga at 1.82 Å (5 O), Ga at 1.89 Å (5 O)", "atoms_within_3.5_Å_of_the_moving_O_xyz": "O 0.00 0.00 0.00; Ga 1.25 -1.26 -0.43; Ga -1.42 -0.34 -1.20; O -2.25 1.25 -0.52; O -0.23 -2.29 -1.38; In 0.18 0.47 2.74; O 2.92 -0.29 0.06; O 1.67 -2.50 0.96; Ga -2.62 1.35 1.29; In -1.09 2.89 -0.99; O -2.67 -1.66 -0.90; O 0.79 2.37 2.23; O -2.91 -0.54 1.60; O -0.15 -1.46 3.11; O 2.26 -1.76 -1.97; O -1.72 -0.01 -3.04", "imaginary_wavenumber_cm⁻¹": 63}, "end": {"metals_about_the_emptied_site": "In2Ga"}, "end_over_the_start_eV": {"r²SCAN": -1.0, "HSE06": -0.83, "DD-PBE0": -0.8, "HISS": -0.71, "HSE06, relaxed": -0.85}, "barrier_eV": {"r²SCAN": 1.01, "HSE06": 1.17, "DD-PBE0": 1.24, "HISS": 1.54, "HSE06, relaxed": 1.16}, "barrier's_range_across_methods": {"eV": 0.54, "percent_of_their_mean": 44}, "zero-point_change_eV": -0.1, "other_saddles_that_slow_it": [{"over_r²SCAN's_highest_eV": {"r²SCAN": -0.04, "HSE06": 0.0, "DD-PBE0": 0.0, "HISS": -0.06}, "imaginary_wavenumber_cm⁻¹": 32, "zero-point_change_eV": -0.12, "prefactor_THz": {"100 °C": 8400.0, "250 °C": 5600.0, "400 °C": 4800.0}}], "rates": {"100 °C": {"prefactor_THz": 3100.0, "log10_of_the_rate_per_second": {"r²SCAN": 1.8, "HSE06": -0.4, "DD-PBE0": -1.4, "HISS": -5.4, "HSE06, relaxed": -0.3}, "range_in_decades": 7.2}, "250 °C": {"prefactor_THz": 2100.0, "log10_of_the_rate_per_second": {"r²SCAN": 5.5, "HSE06": 3.9, "DD-PBE0": 3.2, "HISS": 0.4, "HSE06, relaxed": 4.0}, "range_in_decades": 5.1}, "400 °C": {"prefactor_THz": 1800.0, "log10_of_the_rate_per_second": {"r²SCAN": 7.6, "HSE06": 6.4, "DD-PBE0": 5.8, "HISS": 3.6, "HSE06, relaxed": 6.4}, "range_in_decades": 4.0}}, "notes": ["Its prefactor is unusually large, as the modes are much softer at the saddle. The harmonic rate may be too high.", "Its rates count the other saddle given too, while the barrier and the prefactor beside them are those of r²SCAN's highest alone. A height over it is from single points at both saddles, as the search left them, with spin tested only at a narrow gap. Relaxed HSE06 takes HSE06's."]}]}, {"charge": "0", "start": {"vacant_O_site_in_the_perfect_film": {"its_metals_(and_how_many_O_each_has)": "Ga at 1.96 Å (5 O), Ga at 2.02 Å (5 O), In at 2.14 Å (5 O), Ga at 2.24 Å (6 O)", "Bader_charge_e": -1.3, "electron's_potential_energy_over_the_mean_at_O_eV": -0.51}, "trapped_electrons": {"of_the_highest_filled_level": "In with 4 O has 24% (and gains 0.73 e), Ga with 4 O has 13% (and gains 0.37 e)", "closest_of_those_metals": "In–Ga at 2.91 Å, against 3.56 in the perfect film"}}, "search": "15 relaxations at neighbouring places, 15 NEBs and 15 saddles", "ionising": "It can give electrons to the conduction band. In r²SCAN the lowest such way found has its top 0.62 eV over the start. That is only an upper bound, and has no rate, since the band lies well over its true edge at this k-point. That way is lower than any hop that was found at this charge, so in r²SCAN it would probably ionise first.", "hops": [{"hop": "the vacancy moves", "saddles_on_the_way": 1, "film's_change": {"furthest_move": "O by 2.41 Å", "move_over_0.5_Å": "3 O and 1 In", "bonds_broken": "3 In–O and 2 Ga–O", "bonds_made": "3 In–O and 1 Ga–O"}, "saddle": {"its_unstable_mode_moves_most": "O", "moving_O's_metals": "Ga at 1.86 Å (5 O), Ga at 1.87 Å (5 O), Ga at 2.14 Å (5 O)", "atoms_within_3.5_Å_of_the_moving_O_xyz": "O 0.00 0.00 0.00; Ga -1.29 -0.41 1.27; Ga 0.23 0.07 -1.85; Ga 0.29 2.11 0.19; O 1.66 1.32 -1.20; Ga 1.54 -1.51 1.28; O -0.02 -1.35 2.23; O -0.52 1.69 1.96; O -1.50 -1.01 -2.13; O -2.01 -2.02 0.35; O 2.51 0.11 1.72; O 2.15 -2.16 -0.38; In -0.52 -2.95 -0.98; O 1.26 -1.06 -2.96; O -0.36 1.31 -3.10; In -2.79 1.98 -0.73", "imaginary_wavenumber_cm⁻¹": 102}, "end": {"trapped_electrons": {"of_the_highest_filled_level": "Ga with 5 O has 18% (and gains 0.57 e), In with 5 O has 18% (and gains 0.52 e)", "closest_of_those_metals": "Ga–In at 2.71 Å, against 3.13 in the perfect film"}, "metals_about_the_emptied_site": "InGa3"}, "end_over_the_start_eV": {"r²SCAN": -0.38, "HSE06": -0.34, "DD-PBE0": -0.33, "HISS": -0.3, "HSE06, relaxed": -0.34}, "barrier_eV": {"r²SCAN": 1.09, "HSE06": 1.22, "DD-PBE0": 1.27, "HISS": 1.41, "HSE06, relaxed": 1.22}, "barrier's_range_across_methods": {"eV": 0.32, "percent_of_their_mean": 26}, "zero-point_change_eV": -0.06, "rates": {"100 °C": {"prefactor_THz": 580.0, "log10_of_the_rate_per_second": {"r²SCAN": 0.0, "HSE06": -1.7, "DD-PBE0": -2.4, "HISS": -4.3, "HSE06, relaxed": -1.7}, "range_in_decades": 4.3}, "250 °C": {"prefactor_THz": 490.0, "log10_of_the_rate_per_second": {"r²SCAN": 4.1, "HSE06": 2.9, "DD-PBE0": 2.4, "HISS": 1.1, "HSE06, relaxed": 2.9}, "range_in_decades": 3.1}, "400 °C": {"prefactor_THz": 460.0, "log10_of_the_rate_per_second": {"r²SCAN": 6.5, "HSE06": 5.5, "DD-PBE0": 5.1, "HISS": 4.1, "HSE06, relaxed": 5.5}, "range_in_decades": 2.4}}}]}], "note_on_the_runs": "A run of rough relaxations has up to four, with the time of all and the steps of the longest.", "run_times": ["rough r²SCAN relaxations of a search, in our DFT code, 12 runs (179 atoms): 114 to 2,348 s each on 4 vCPUs (AMD EPYC, Intel Xeon).", "rough r²SCAN bands, with their saddles and descents, in our DFT code, 59 runs (179 atoms): 136 to 3,563 s each on 8 vCPUs (AMD EPYC, Intel Xeon).", "rough r²SCAN bands, with their saddles and descents, in our DFT code, 32 runs (179 atoms): 392 to 3,435 s each on 4 vCPUs (AMD EPYC, Intel Xeon).", "r²SCAN saddle search and single point, in our DFT code, 5 runs (179 atoms): 237 to 674 s each on 8 vCPUs (AMD EPYC, Intel Xeon).", "single points in HSE06, DD-PBE0, HISS, with the search for lower states, in our DFT code, 8 runs (179 atoms): 38 to 116 s each on one H100.", "HSE06 saddle search and single point, in our DFT code, 4 runs (179 atoms): 28 to 47 s each on one H100.", "r²SCAN relaxation and single point, in our DFT code, 4 runs (179 atoms): 166 to 389 s each on 8 vCPUs (AMD EPYC, Intel Xeon).", "HSE06 relaxation and single point, in our DFT code, 4 runs (179 atoms): 23 to 27 s each on one H100.", "the whole cell's rough r²SCAN force constants, by finite differences, in our DFT code, 8 runs (179 atoms): 195 to 231 s each on one H100.", "single points in r²SCAN, HSE06, DD-PBE0, HISS, with the search for lower states, in our DFT code, 3 runs (179 atoms): 41 to 45 s each on one H100."]}